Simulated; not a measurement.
{"material": "P2₁/m ZrTe₃(10-1) on R3c BiAlO₃(11-20)", "family": "metals on semiconductors and insulators", "design": {"substrate": "BiAlO3", "film": "ZrTe3", "fit": 1}, "method": "One abrupt interface between two stoichiometric slabs in vacuum, at 0 K, with the film strained to the substrate. Indices are on the axes of each space group's standard setting. Each crystal was relaxed beforehand in r²SCAN+rVV10 in VASP. The learned potential PET-MAD ranked its faces and endings, and with D3 chose the arrangement, and but for magnetic metals and some other magnets set the film's thinning and inner displacements and each slab's far face, which DFT holds as they are. r²SCAN+rVV10 in our DFT code (PAW, 480 eV, dipole correction) relaxed up to 6 Å on each side of the interface, and the same atoms of each slab alone, for up to three pairs of endings. The values are those of the pair whose joined cell has the lowest energy in that DFT, once their unlike far faces are allowed for. The joined cells have the same atoms, and what one far face costs more than another is taken from single points of the same method, on slabs as wide as one repeat of the ending, which have those far faces, as the potential relaxed them, under the same top. Band edges are those of the unstrained bulk crystals in HSE06, plus any spin–orbit shift, lined up by the atoms' potentials in each slab's middle, and followed to the interface along any field there. The spin–orbit shifts of BiAlO₃ are HSE06's own, on that build. They're how far the whole zone's edges move, against the mean potential, when the coupling is turned on.", "check_against_measurements": {"summary": "The barriers were compared with published measurements on 249 pairs, whatever face was measured and with a pair's two barriers related by its measured gap, and were 0.45 eV off for electrons and 0.53 for holes (root mean square), with the largest misses on wide gaps. Their differences between two substrates under one metal beat predicting none, though for electrons only narrowly without the gaps of over 5 eV, but those between two metals on one substrate didn't: they were 0.44 eV off against 0.38, though 70% of those measured at 0.2 eV or more had the right sign. The works were compared with those of 62 pairs, mostly from liquid drops on ceramics or glass and then raised by 28% (the median by which the solid metals' calculated surface energies exceed their liquids' measured surface tensions), and were 0.76 J/m² too high on average, most of all on nitrides, SiC and diamond, and their differences were worse than predicting none (1.04 against 0.54 J/m²). The dipole is unchecked. Where two metals' barriers were calculated to differ by 0.65 eV or more, the measured difference was typically a third of that, so a ranking of metals is the calculation's, and may not hold in real contacts. The 25 electron barriers that were calculated at 0.6 eV or less, with 1.5 eV or more for holes, were 0.5 eV too low on average. About a fifth of the library was added after this comparison: most of its magnets, ordered alloys and semimetals, every crystal of over 24 atoms, and those with Pr, Nd or a noble gas. Eleven electron barriers with those metals, seven of them Cr's, were then 0.77 eV off, or 0.43 without Cr on BN, which was 2.2 eV too low. Three more were stopped unfinished.", "properties": {"electron barrier": {"bar": "missed, with an error in a change of substrate of 0.63 eV, against a bar of 0.40 and 1.31 for predicting no change", "least_change_taken_as_resolved": "0.65 eV"}, "hole barrier": {"bar": "missed, with an error in a change of substrate of 0.80 eV, against a bar of 0.40 and 1.71 for predicting no change", "least_change_taken_as_resolved": "0.8 eV"}}, "failed": {"a barrier's change between two metals on one substrate": "an error of 0.44 eV, against a bar of 0.40 and 0.38 for predicting no change", "work of separation": "an error in a change of 1.04 J/m², against a bar of 0.45 and 0.54 for predicting no change"}}, "known_limit": "Against measurements of liquid metals on crystals with a gap, this method's works of separation did worse than predicting no change. They are those of ideal, clean faces, and can be many times the measured ones, above all on diamond, SiC and nitrides. Our DFT code often warns that a k-mesh, which is shifted off Γ, lacks the crystal's symmetry. For 107 bulk crystals with that warning, the HSE06 gaps were within 0.1 eV of VASP's. Its effect on the slabs is untested.", "warnings": ["Nothing tests how far the two crystals would react in time, or whether this interface could be grown. Other faces, endings or oxygen contents can give very different values."], "caution": "Some of these results are doubtful; see the notes after them.", "substrate": {"formula": "BiAlO3", "space_group": "R3c", "lattice_lengths_A": [5.351, 5.351, 13.242], "face": "(11-20)", "cells_in_the_ending": 1, "outer_planes_before_relaxing": "O₂, Bi₂Al₂O at 1.4 Å, O at 1.6 Å, O₄ at 2.7 Å (the cut goes through a plane of O₄, and leaves it partly filled, with O₂)", "on_the_relaxed_bare_face": "each element's outermost atom lies at a depth of 0.0 Å for Bi, 0.6 Å for O and 1.7 Å for Al", "hse06_gap_eV": 3.56, "r2scan_rvv10_gap_without_spin_orbit_coupling_eV": 3.33, "spin_orbit_coupling_included": true, "bare_ionisation_energy_eV": null, "bare_electron_affinity_eV": null}, "film": {"formula": "ZrTe3", "space_group": "P2_1/m", "lattice_lengths_A": [5.916, 3.972, 10.22], "face": "(10-1)", "cells_in_the_ending": 1, "outer_planes_before_relaxing": "Te₃, Zr at 0.9 Å, Zr at 2.2 Å, Te₃ at 2.9 Å", "on_the_relaxed_bare_face": "each element's outermost atom lies at a depth of 0.0 Å for Te and 1.1 Å for Zr", "note": "The lattice lengths are the unstrained crystal's, and the bare levels the strained film's.", "bare_work_function_eV": 4.64}, "fit": "2 cells of ZrTe₃(10-1) on 2 of BiAlO₃(11-20), with [010] along [2-201], in 81.8 Å² and 188 atoms; the film is strained by −2.8% and −4.5% in the plane and +1.6% along its normal", "values": {"electron_barrier_eV": 0.44, "hole_barrier_eV": 3.12, "work_of_separation_J_per_m2": null, "shortest_distance_across_A": 1.98, "interface_dipole_eV": null}, "standard_errors": {}, "definitions": {"electron_barrier_eV": "The substrate's conduction edge less the Fermi level.", "hole_barrier_eV": "The Fermi level less the substrate's valence edge.", "work_of_separation_J_per_m2": "The energy to part the interface into two relaxed slabs, with the film still strained.", "shortest_distance_across_A": "The shortest distance between an atom of the substrate and one of the film.", "interface_dipole_eV": "How far joining raises the film's levels against the substrate's, from where a common vacuum level puts them."}, "search": ["BiAlO₃ ends, before relaxing and in one cell of its face, in O₂, Bi₂Al₂O at 1.4 Å, O at 1.6 Å, O₄ at 2.7 Å (the cut goes through a plane of O₄, and leaves it partly filled, with O₂)", "ZrTe₃ ends, before relaxing and in one cell of its face, in Te₃, Zr at 0.9 Å, Zr at 2.2 Å, Te₃ at 2.9 Å"], "other_endings": null, "bonding": "shortest distance across 1.98 Å (Zr–O, the film's atom first); contacts within 1.17 times their covalent radii and 0.7 Å of both atoms' shortest: Zr–O 2.4 per nm² at 1.98–2.00 Å, Te–Bi 2.4 per nm² at 2.85–2.89 Å", "structure": {"cell_A": [[0.073, 7.593, 0.0], [-10.776, 0.0, 0.0], [0.0, 0.0, 50.4]], "symbols": "O O O Bi Bi Al Al O O O O O O Bi Bi Al Al O O O O O O Bi Bi Al Al O O O O O O Bi Bi Al Al O O O O O O Bi Bi Al Al O O O O O O Bi Bi Al Al O O O O O O Bi Bi Al Al O O O O O O Bi Bi Al Al O O O O O O Bi Bi Al Al O O O O O O Bi Bi Al Al O O O O O O Bi Bi Al Al O O O O O O Bi Bi Al Al O O O O O O Bi Bi Al Al O O O O O O Bi Bi Al Al O O O Te Te Te Zr Zr Te Te Te Te Te Te Zr Zr Te Te Te Te Te Te Zr Zr Te Te Te Te Te Te Zr Zr Te Te Te Te Te Te Zr Zr Te Te Te Te Te Te Zr Zr Te Te Te", "substrate_atoms": 140, "positions_from_the_learned_potential_A": [[-1.21, 2.32, 7.65], [-0.97, 5.78, 7.82], [-2.34, 0.22, 8.72], [-5.54, 0.1, 8.73], [-5.54, 3.9, 8.55], [-2.26, 5.96, 9.16], [-2.27, 2.04, 9.12], [-2.21, 4.07, 9.26], [-0.82, 1.87, 10.2], [-3.72, 6.19, 10.17], [-0.96, 6.3, 10.38], [-3.55, 2.04, 10.37], [-4.9, 4.06, 11.38], [-2.66, 3.9, 11.68], [-2.67, 0.14, 11.69], [-5.08, 2.13, 11.59], [-5.02, 5.93, 11.6], [-4.89, 0.27, 11.93], [-3.46, 5.84, 12.8], [-1.0, 2.37, 12.92], [-3.69, 2.36, 13.0], [-0.77, 5.86, 13.11], [-2.24, 0.26, 14.09], [-5.33, 0.04, 14.3], [-5.29, 3.84, 14.3], [-2.33, 5.91, 14.3], [-2.36, 2.12, 14.3], [-2.2, 4.06, 14.51], [-0.81, 2.07, 15.49], [-3.68, 6.17, 15.57], [-0.98, 6.17, 15.7], [-3.5, 2.07, 15.79], [-4.89, 4.06, 16.76], [-2.59, 3.84, 16.98], [-2.63, 0.04, 16.98], [-5.06, 2.12, 16.98], [-5.02, 5.91, 16.98], [-4.93, 0.26, 17.19], [-3.46, 5.86, 18.16], [-1.02, 2.37, 18.25], [-3.71, 2.37, 18.38], [-0.77, 5.86, 18.46], [-2.24, 0.26, 19.44], [-5.33, 0.04, 19.65], [-5.29, 3.84, 19.65], [-2.33, 5.91, 19.65], [-2.36, 2.12, 19.65], [-2.2, 4.06, 19.86], [-0.85, 2.11, 20.84], [-3.6, 6.06, 21.08], [-0.94, 6.15, 20.97], [-3.53, 2.18, 21.18], [-5.12, 4.05, 22.46], [-2.39, 3.82, 22.26], [-2.28, 0.03, 22.41], [-5.01, 2.11, 22.34], [-4.98, 5.94, 22.33], [-4.9, 0.25, 22.64], [-3.75, 5.75, 23.9], [-1.17, 2.23, 23.39], [-3.76, 2.41, 23.87], [-1.09, 5.93, 23.48], [-2.51, 0.24, 24.78], [-5.34, 0.22, 24.75], [-5.16, 4.04, 24.7], [-2.21, 5.92, 24.86], [-2.23, 2.09, 24.82], [-2.18, 4.03, 25.24], [-1.05, 1.96, 26.2], [-1.04, 6.07, 26.26], [-6.6, 2.32, 7.65], [-6.36, 5.78, 7.82], [-7.72, 0.22, 8.72], [-0.15, 0.1, 8.73], [-0.15, 3.9, 8.55], [-7.65, 5.96, 9.16], [-7.66, 2.04, 9.12], [-7.6, 4.07, 9.26], [-6.21, 1.87, 10.2], [-9.11, 6.19, 10.17], [-6.34, 6.3, 10.38], [-8.94, 2.04, 10.37], [-10.29, 4.06, 11.38], [-8.05, 3.9, 11.68], [-8.06, 0.14, 11.69], [-10.47, 2.13, 11.59], [-10.41, 5.93, 11.6], [-10.28, 0.27, 11.93], [-8.84, 5.84, 12.8], [-6.39, 2.37, 12.92], [-9.07, 2.36, 13.0], [-6.16, 5.86, 13.11], [-7.62, 0.26, 14.09], [-10.71, 0.04, 14.3], [-10.68, 3.84, 14.3], [-7.72, 5.91, 14.3], [-7.75, 2.12, 14.3], [-7.59, 4.06, 14.51], [-6.19, 2.07, 15.49], [-9.06, 6.17, 15.57], [-6.37, 6.17, 15.7], [-8.89, 2.07, 15.79], [-10.28, 4.06, 16.76], [-7.98, 3.84, 16.98], [-8.02, 0.04, 16.98], [-10.45, 2.12, 16.98], [-10.41, 5.91, 16.98], [-10.32, 0.26, 17.19], [-8.85, 5.86, 18.16], [-6.41, 2.37, 18.25], [-9.1, 2.37, 18.38], [-6.16, 5.86, 18.46], [-7.62, 0.26, 19.44], [-10.71, 0.04, 19.65], [-10.68, 3.84, 19.65], [-7.72, 5.91, 19.65], [-7.75, 2.12, 19.65], [-7.59, 4.06, 19.86], [-6.19, 2.05, 20.91], [-9.01, 6.1, 20.97], [-6.31, 6.17, 21.07], [-8.92, 2.08, 21.09], [-10.34, 4.05, 22.12], [-8.11, 3.94, 22.3], [-8.16, 0.15, 22.31], [-10.47, 2.11, 22.35], [-10.45, 5.92, 22.35], [-10.39, 0.25, 22.37], [-9.0, 5.9, 23.55], [-6.24, 2.11, 23.91], [-9.1, 2.24, 23.62], [-6.21, 5.98, 23.94], [-7.62, 0.25, 24.87], [-10.59, 0.18, 25.96], [-0.09, 4.0, 25.91], [-7.83, 5.88, 24.89], [-7.87, 2.18, 24.89], [-7.51, 4.04, 24.87], [-8.5, 2.14, 26.58], [-8.48, 5.94, 26.56], [-4.2, 5.88, 42.75], [-1.23, 0.19, 42.42], [-8.09, 5.92, 42.65], [-6.16, 0.21, 41.65], [-2.14, 5.89, 40.43], [-0.04, 0.18, 39.89], [-7.41, 5.91, 39.86], [-4.19, 0.21, 39.43], [-2.0, 5.89, 37.27], [-9.64, 0.21, 36.99], [-6.12, 5.9, 36.99], [-4.08, 0.2, 36.34], [-10.59, 5.9, 35.0], [-8.54, 0.2, 34.35], [-5.03, 5.9, 34.34], [-1.89, 0.21, 34.07], [-10.33, 5.9, 31.94], [-7.16, 0.23, 30.64], [-3.79, 5.93, 31.49], [-1.68, 0.22, 31.02], [-8.08, 5.92, 28.48], [-5.88, 0.21, 28.19], [-2.55, 5.94, 28.99], [-10.31, 0.24, 28.82], [-4.24, 2.09, 42.75], [-1.2, 3.98, 42.42], [-8.12, 2.12, 42.65], [-6.12, 4.0, 41.65], [-2.18, 2.09, 40.43], [-0.0, 3.98, 39.89], [-7.45, 2.12, 39.86], [-4.15, 4.0, 39.43], [-2.03, 2.1, 37.27], [-9.6, 4.01, 36.99], [-6.16, 2.1, 36.99], [-4.04, 4.0, 36.34], [-10.63, 2.1, 35.0], [-8.51, 4.0, 34.35], [-5.07, 2.1, 34.34], [-1.86, 4.01, 34.07], [-10.37, 2.1, 31.94], [-7.15, 4.03, 30.63], [-3.83, 2.14, 31.49], [-1.63, 4.02, 31.02], [-8.12, 2.14, 28.48], [-5.84, 4.0, 28.18], [-2.58, 2.13, 28.98], [-10.35, 4.03, 28.78]], "relaxed_positions_A": [[-1.21, 2.32, 7.65], [-0.97, 5.78, 7.82], [-2.34, 0.22, 8.72], [-5.54, 0.1, 8.73], [-5.54, 3.9, 8.55], [-2.26, 5.96, 9.16], [-2.27, 2.04, 9.12], [-2.21, 4.07, 9.26], [-0.82, 1.87, 10.2], [-3.72, 6.19, 10.17], [-0.96, 6.3, 10.38], [-3.55, 2.04, 10.37], [-4.9, 4.06, 11.38], [-2.66, 3.9, 11.68], [-2.67, 0.14, 11.69], [-5.08, 2.13, 11.59], [-5.02, 5.93, 11.6], [-4.89, 0.27, 11.93], [-3.46, 5.84, 12.8], [-1.0, 2.37, 12.92], [-3.69, 2.36, 13.0], [-0.77, 5.86, 13.11], [-2.24, 0.26, 14.09], [-5.33, 0.04, 14.3], [-5.29, 3.84, 14.3], [-2.33, 5.91, 14.3], [-2.36, 2.12, 14.3], [-2.2, 4.06, 14.51], [-0.81, 2.07, 15.49], [-3.68, 6.17, 15.57], [-0.98, 6.17, 15.7], [-3.5, 2.07, 15.79], [-4.89, 4.06, 16.76], [-2.59, 3.84, 16.98], [-2.63, 0.04, 16.98], [-5.06, 2.12, 16.98], [-5.02, 5.91, 16.98], [-4.93, 0.26, 17.19], [-3.46, 5.86, 18.16], [-1.02, 2.37, 18.25], [-3.71, 2.37, 18.38], [-0.77, 5.86, 18.46], [-2.24, 0.26, 19.44], [-5.33, 0.04, 19.65], [-5.29, 3.84, 19.65], [-2.33, 5.91, 19.65], [-2.36, 2.12, 19.65], [-2.2, 4.06, 19.86], [-0.82, 2.09, 20.79], [-3.62, 6.06, 21.05], [-0.93, 6.16, 20.94], [-3.53, 2.18, 21.17], [-5.15, 4.05, 22.42], [-2.43, 3.83, 22.32], [-2.32, 0.04, 22.44], [-5.01, 2.12, 22.34], [-4.99, 5.94, 22.33], [-4.89, 0.25, 22.65], [-3.73, 5.7, 23.85], [-1.2, 2.2, 23.34], [-3.75, 2.44, 23.84], [-1.11, 5.93, 23.45], [-2.57, 0.24, 24.74], [-5.36, 0.22, 24.78], [-5.18, 4.04, 24.71], [-2.19, 5.91, 24.86], [-2.22, 2.09, 24.82], [-2.17, 4.02, 25.21], [-1.04, 1.95, 26.17], [-1.05, 6.07, 26.24], [-6.6, 2.32, 7.65], [-6.36, 5.78, 7.82], [-7.72, 0.22, 8.72], [-0.15, 0.1, 8.73], [-0.15, 3.9, 8.55], [-7.65, 5.96, 9.16], [-7.66, 2.04, 9.12], [-7.6, 4.07, 9.26], [-6.21, 1.87, 10.2], [-9.11, 6.19, 10.17], [-6.34, 6.3, 10.38], [-8.94, 2.04, 10.37], [-10.29, 4.06, 11.38], [-8.05, 3.9, 11.68], [-8.06, 0.14, 11.69], [-10.47, 2.13, 11.59], [-10.41, 5.93, 11.6], [-10.28, 0.27, 11.93], [-8.84, 5.84, 12.8], [-6.39, 2.37, 12.92], [-9.07, 2.36, 13.0], [-6.16, 5.86, 13.11], [-7.62, 0.26, 14.09], [-10.71, 0.04, 14.3], [-10.68, 3.84, 14.3], [-7.72, 5.91, 14.3], [-7.75, 2.12, 14.3], [-7.59, 4.06, 14.51], [-6.19, 2.07, 15.49], [-9.06, 6.17, 15.57], [-6.37, 6.17, 15.7], [-8.89, 2.07, 15.79], [-10.28, 4.06, 16.76], [-7.98, 3.84, 16.98], [-8.02, 0.04, 16.98], [-10.45, 2.12, 16.98], [-10.41, 5.91, 16.98], [-10.32, 0.26, 17.19], [-8.85, 5.86, 18.16], [-6.41, 2.37, 18.25], [-9.1, 2.37, 18.38], [-6.16, 5.86, 18.46], [-7.62, 0.26, 19.44], [-10.71, 0.04, 19.65], [-10.68, 3.84, 19.65], [-7.72, 5.91, 19.65], [-7.75, 2.12, 19.65], [-7.59, 4.06, 19.86], [-6.18, 2.04, 20.89], [-9.02, 6.11, 20.95], [-6.31, 6.19, 21.06], [-8.92, 2.07, 21.08], [-10.35, 4.05, 22.09], [-8.13, 3.94, 22.35], [-8.17, 0.15, 22.33], [-10.48, 2.1, 22.32], [-10.46, 5.92, 22.33], [-10.38, 0.25, 22.36], [-9.0, 5.87, 23.52], [-6.25, 2.11, 23.91], [-9.11, 2.25, 23.6], [-6.21, 5.97, 23.96], [-7.64, 0.24, 24.86], [-10.56, 0.18, 26.01], [-0.08, 3.99, 25.97], [-7.87, 5.88, 24.9], [-7.91, 2.17, 24.91], [-7.53, 4.03, 24.85], [-8.58, 2.13, 26.56], [-8.55, 5.94, 26.54], [-4.23, 5.88, 42.81], [-1.26, 0.18, 42.49], [-8.11, 5.91, 42.72], [-6.18, 0.2, 41.72], [-2.17, 5.89, 40.5], [-0.07, 0.18, 39.95], [-7.44, 5.91, 39.93], [-4.21, 0.21, 39.5], [-2.02, 5.89, 37.34], [-9.66, 0.21, 37.06], [-6.15, 5.9, 37.06], [-4.1, 0.2, 36.4], [-10.62, 5.9, 35.07], [-8.57, 0.2, 34.42], [-5.06, 5.89, 34.41], [-1.92, 0.21, 34.14], [-10.35, 5.89, 31.99], [-7.2, 0.23, 30.66], [-3.8, 5.93, 31.49], [-1.68, 0.22, 31.07], [-8.12, 5.92, 28.49], [-5.94, 0.2, 28.19], [-2.57, 5.93, 29.01], [-10.34, 0.23, 28.86], [-4.27, 2.09, 42.81], [-1.22, 3.98, 42.49], [-8.15, 2.12, 42.72], [-6.15, 4.0, 41.72], [-2.2, 2.09, 40.5], [-0.03, 3.98, 39.95], [-7.47, 2.11, 39.93], [-4.18, 4.0, 39.5], [-2.06, 2.09, 37.34], [-9.63, 4.01, 37.06], [-6.18, 2.1, 37.06], [-4.07, 4.0, 36.4], [-10.65, 2.1, 35.07], [-8.53, 4.0, 34.42], [-5.09, 2.1, 34.41], [-1.88, 4.0, 34.14], [-10.39, 2.09, 31.99], [-7.2, 4.03, 30.63], [-3.84, 2.13, 31.5], [-1.64, 4.01, 31.07], [-8.16, 2.13, 28.5], [-5.9, 3.99, 28.16], [-2.61, 2.12, 29.01], [-10.37, 4.03, 28.82]], "largest_force_eV_per_A": 0.043}, "notes_on_the_results": {"warnings": ["BiAlO₃'s bare levels, and so the dipole, are those of its partly filled plane, and may be far from a real surface's. So may the line-up, where the crystals hardly bond.", "The joined cell has rearranged, moving an atom of O in BiAlO₃ by 2.4 Å, and another search could end elsewhere.", "Alone, the slab of BiAlO₃ has rearranged, moving an atom of O by 2.7 Å. Its bare levels are that slab's, and the work is measured against it.", "The comparison with measurements ranked the pairs of endings by their works of separation less the learned potential's costs of cutting their faces, and wasn't repeated with this ranking.", "The comparison with measurements had no search of the whole zone, and took every spin–orbit shift from r²SCAN, so it doesn't test how the edges of BiAlO₃ are found here."], "why_null": "Values of bare_ionisation_energy_eV, bare_electron_affinity_eV, work_of_separation_J_per_m2, interface_dipole_eV and other_endings that aren't known to be sound are left out."}, "run_times": ["structure search with the learned potential PET-MAD and D3 (188 atoms): 1,052 s on 16 vCPUs (AMD EPYC).", "r²SCAN+rVV10 potentials and edges of a bulk crystal in our DFT code (10 atoms): 5 s on 16 vCPUs (AMD EPYC).", "HSE06 band edges of a bulk crystal in our DFT code (10 atoms): 10 s on 16 vCPUs (AMD EPYC).", "r²SCAN+rVV10 relaxation of a slab in our DFT code, 9 runs (48 to 188 atoms): 60 to 2,404 s each on 16 vCPUs (AMD EPYC, Intel Xeon).", "r²SCAN+rVV10 single point of a slab in our DFT code, 6 runs (48 to 188 atoms): 76 to 855 s each on 16 vCPUs (AMD EPYC, Intel Xeon).", "r²SCAN+rVV10 single point of a slab in our DFT code (188 atoms): 323 s on 60 vCPUs (AMD EPYC).", "r²SCAN+rVV10 single points of two or three slabs that differ in their far faces, for the ranking, in our DFT code, 2 runs (70 atoms): 70 to 84 s each on 16 vCPUs (Intel Xeon).", "HSE06 band edges of BiAlO₃, at listed points and over the zone, in our DFT code (10 atoms): 27 s on 16 vCPUs (AMD EPYC).", "HSE06 band edges of BiAlO₃ over the zone, without and with spin–orbit coupling, each started from r²SCAN, in our DFT code (10 atoms): 549 s on 16 vCPUs (Intel Xeon)."]}